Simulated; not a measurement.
{"series": "Diffusion of La along interfaces of Rh (fcc)", "what_changes": "the liner or cap", "about": "These values are gathered from the members' own records, and the series may have further members that aren't given here. A pair of members is compared in the methods that have both. The methods disagree on it if two put it in opposite orders, each by more than any stated margin, and it's otherwise too close to tell if one is within that margin. Signs are counted likewise. A percentage is null where the mean size is within the margin. Agreement between methods doesn't show that they're right.", "quantities": [{"quantity": "activation energy in the easiest direction, in eV", "methods_and_checks": ["r²SCAN forms and saddles in the DFT code, from a learned potential's search, with the other methods as single points on those structures, scaled to their own lattices. They're at 0 K, with one defect in a small periodic cell. Each activation energy counts from the lowest state in its own cell, so an interface that binds the mover can have a higher one than the crystal and still carry more. H, B, C, N and O were made to travel only as interstitials. Guests weren't tried inside the liner or cap. This sort missed its lab check, of activation energies along wires' interfaces. Differences between liners or caps were off by 0.39 eV, or 128% of their measured size. Real liners and caps are often amorphous, and ours are crystals."], "members": [{"member": "coincidence interface of Rh(111) with O-terminated α-quartz SiO2(0001)", "note": "For La as an interstitial, or on a site beside an interstitial Rh atom, at the interface: the host can rebuild around it into a structure that is 2.21 eV lower in r²SCAN, at the relaxations' settings. That was set aside, so its forms here are only metastable, and a route through rebuilt ones might have a lower top. For La as an interstitial, or on a site beside an interstitial Rh atom, at the interface: it probably lies lower just beyond the searched zone, so it may not stay at the interface.", "r²SCAN": 3.45, "PBEsol": 4.09, "RPBE": 3.69}, {"member": "coincidence interface of Rh(111) with Ti-terminated TiN(111)", "r²SCAN": 2.39, "PBEsol": 2.75, "RPBE": 2.25}, {"member": "coincidence interface of Rh(111) with β-Si3N4(0001)", "note": "For La as an interstitial, or on a site beside an interstitial Rh atom, at the interface: it probably lies lower just beyond the searched zone, so it may not stay at the interface.", "r²SCAN": 3.26, "PBEsol": 3.12, "RPBE": 2.96}], "agreement": {"margin": 0.05, "all methods": {"on_each_member's_sign": {"agree": 3, "disagree": 0}, "on_each_pair's_order": {"agree": 3, "disagree": 0}}, "PBEsol against r²SCAN": {"on_each_member's_sign": {"agree": 3, "disagree": 0}, "on_each_pair's_order": {"agree": 3, "disagree": 0}, "mean_difference": 0.287, "mean_absolute_difference_as_percent_of_the_mean_size": 12.5, "mean_absolute_difference_in_changes_between_members_as_percent_of_their_mean_size": 73.6}, "RPBE against r²SCAN": {"on_each_member's_sign": {"agree": 3, "disagree": 0}, "on_each_pair's_order": {"agree": 3, "disagree": 0}, "mean_difference": -0.0667, "mean_absolute_difference_as_percent_of_the_mean_size": 7.5, "mean_absolute_difference_in_changes_between_members_as_percent_of_their_mean_size": 50.9}}}, {"quantity": "segregation energy of the lowest state, in eV (negative where it's bound)", "methods_and_checks": ["r²SCAN forms and saddles in the DFT code, from a learned potential's search, with the other methods as single points on those structures, scaled to their own lattices. They're at 0 K, with one defect in a small periodic cell. Each activation energy counts from the lowest state in its own cell, so an interface that binds the mover can have a higher one than the crystal and still carry more. H, B, C, N and O were made to travel only as interstitials. Guests weren't tried inside the liner or cap. This sort missed its lab check, of activation energies along wires' interfaces. Differences between liners or caps were off by 0.39 eV, or 128% of their measured size. Real liners and caps are often amorphous, and ours are crystals."], "members": [{"member": "coincidence interface of Rh(111) with O-terminated α-quartz SiO2(0001)", "note": "For La as an interstitial, or on a site beside an interstitial Rh atom, at the interface: the host can rebuild around it into a structure that is 2.21 eV lower in r²SCAN, at the relaxations' settings. That was set aside, so its forms here are only metastable, and a route through rebuilt ones might have a lower top. For La as an interstitial, or on a site beside an interstitial Rh atom, at the interface: it probably lies lower just beyond the searched zone, so it may not stay at the interface.", "r²SCAN": -6.22, "PBEsol": -6.28, "RPBE": -6.07}, {"member": "coincidence interface of Rh(111) with Ti-terminated TiN(111)", "r²SCAN": -0.54, "PBEsol": -0.55, "RPBE": -0.54}, {"member": "coincidence interface of Rh(111) with β-Si3N4(0001)", "note": "For La as an interstitial, or on a site beside an interstitial Rh atom, at the interface: it probably lies lower just beyond the searched zone, so it may not stay at the interface.", "r²SCAN": -3.73, "PBEsol": -3.43, "RPBE": -3.33}], "agreement": {"margin": 0.05, "all methods": {"on_each_member's_sign": {"agree": 3, "disagree": 0}, "on_each_pair's_order": {"agree": 3, "disagree": 0}}, "PBEsol against r²SCAN": {"on_each_member's_sign": {"agree": 3, "disagree": 0}, "on_each_pair's_order": {"agree": 3, "disagree": 0}, "mean_difference": 0.0767, "mean_absolute_difference_as_percent_of_the_mean_size": 3.5, "mean_absolute_difference_in_changes_between_members_as_percent_of_their_mean_size": 6.3}, "RPBE against r²SCAN": {"on_each_member's_sign": {"agree": 3, "disagree": 0}, "on_each_pair's_order": {"agree": 3, "disagree": 0}, "mean_difference": 0.183, "mean_absolute_difference_as_percent_of_the_mean_size": 5.2, "mean_absolute_difference_in_changes_between_members_as_percent_of_their_mean_size": 7.0}}}, {"quantity": "activation energy in the easiest direction less the perfect crystal's, in eV", "methods_and_checks": ["r²SCAN forms and saddles in the DFT code, from a learned potential's search, with the other methods as single points on those structures, scaled to their own lattices. They're at 0 K, with one defect in a small periodic cell. Each activation energy counts from the lowest state in its own cell, so an interface that binds the mover can have a higher one than the crystal and still carry more. H, B, C, N and O were made to travel only as interstitials. Guests weren't tried inside the liner or cap. This sort missed its lab check, of activation energies along wires' interfaces. Differences between liners or caps were off by 0.39 eV, or 128% of their measured size. Real liners and caps are often amorphous, and ours are crystals."], "members": [{"member": "coincidence interface of Rh(111) with O-terminated α-quartz SiO2(0001)", "note": "For La as an interstitial, or on a site beside an interstitial Rh atom, at the interface: the host can rebuild around it into a structure that is 2.21 eV lower in r²SCAN, at the relaxations' settings. That was set aside, so its forms here are only metastable, and a route through rebuilt ones might have a lower top. For La as an interstitial, or on a site beside an interstitial Rh atom, at the interface: it probably lies lower just beyond the searched zone, so it may not stay at the interface.", "r²SCAN": 0.75, "PBEsol": 1.03, "RPBE": 1.16}, {"member": "coincidence interface of Rh(111) with Ti-terminated TiN(111)", "r²SCAN": -0.31, "PBEsol": -0.31, "RPBE": -0.28}, {"member": "coincidence interface of Rh(111) with β-Si3N4(0001)", "note": "For La as an interstitial, or on a site beside an interstitial Rh atom, at the interface: it probably lies lower just beyond the searched zone, so it may not stay at the interface.", "r²SCAN": 0.56, "PBEsol": 0.07, "RPBE": 0.43}], "agreement": {"margin": 0.05, "all methods": {"on_each_member's_sign": {"agree": 3, "disagree": 0}, "on_each_pair's_order": {"agree": 3, "disagree": 0}}, "PBEsol against r²SCAN": {"on_each_member's_sign": {"agree": 3, "disagree": 0}, "on_each_pair's_order": {"agree": 3, "disagree": 0}, "mean_difference": -0.07, "mean_absolute_difference_as_percent_of_the_mean_size": 47.5, "mean_absolute_difference_in_changes_between_members_as_percent_of_their_mean_size": 72.6}, "RPBE against r²SCAN": {"on_each_member's_sign": {"agree": 3, "disagree": 0}, "on_each_pair's_order": {"agree": 3, "disagree": 0}, "mean_difference": 0.103, "mean_absolute_difference_as_percent_of_the_mean_size": 35.2, "mean_absolute_difference_in_changes_between_members_as_percent_of_their_mean_size": 50.9}}}, {"quantity": "activation energy of that mover's dilute flux in the easiest direction less the perfect crystal's, in eV (with the segregation energy counted)", "methods_and_checks": ["r²SCAN forms and saddles in the DFT code, from a learned potential's search, with the other methods as single points on those structures, scaled to their own lattices. They're at 0 K, with one defect in a small periodic cell. Each activation energy counts from the lowest state in its own cell, so an interface that binds the mover can have a higher one than the crystal and still carry more. H, B, C, N and O were made to travel only as interstitials. Guests weren't tried inside the liner or cap. This sort missed its lab check, of activation energies along wires' interfaces. Differences between liners or caps were off by 0.39 eV, or 128% of their measured size. Real liners and caps are often amorphous, and ours are crystals."], "members": [{"member": "coincidence interface of Rh(111) with O-terminated α-quartz SiO2(0001)", "note": "For La as an interstitial, or on a site beside an interstitial Rh atom, at the interface: the host can rebuild around it into a structure that is 2.21 eV lower in r²SCAN, at the relaxations' settings. That was set aside, so its forms here are only metastable, and a route through rebuilt ones might have a lower top. For La as an interstitial, or on a site beside an interstitial Rh atom, at the interface: it probably lies lower just beyond the searched zone, so it may not stay at the interface.", "r²SCAN": -5.47, "PBEsol": -5.25, "RPBE": -4.92}, {"member": "coincidence interface of Rh(111) with Ti-terminated TiN(111)", "r²SCAN": -0.85, "PBEsol": -0.86, "RPBE": -0.82}, {"member": "coincidence interface of Rh(111) with β-Si3N4(0001)", "note": "For La as an interstitial, or on a site beside an interstitial Rh atom, at the interface: it probably lies lower just beyond the searched zone, so it may not stay at the interface.", "r²SCAN": -3.17, "PBEsol": -3.36, "RPBE": -2.9}], "agreement": {"margin": 0.05, "all methods": {"on_each_member's_sign": {"agree": 3, "disagree": 0}, "on_each_pair's_order": {"agree": 3, "disagree": 0}}, "PBEsol against r²SCAN": {"on_each_member's_sign": {"agree": 3, "disagree": 0}, "on_each_pair's_order": {"agree": 3, "disagree": 0}, "mean_difference": 0.00667, "mean_absolute_difference_as_percent_of_the_mean_size": 4.4, "mean_absolute_difference_in_changes_between_members_as_percent_of_their_mean_size": 8.9}, "RPBE against r²SCAN": {"on_each_member's_sign": {"agree": 3, "disagree": 0}, "on_each_pair's_order": {"agree": 3, "disagree": 0}, "mean_difference": 0.283, "mean_absolute_difference_as_percent_of_the_mean_size": 9.0, "mean_absolute_difference_in_changes_between_members_as_percent_of_their_mean_size": 11.3}}}]}